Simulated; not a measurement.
{"property": "nucleation of a metal on a surface: a small cluster, flat against heaped", "metal": "Al", "atoms": 3, "substrate": "α-cristobalite SiO₂(101) with 2.4 OSiMe₃ and 2.4 OH per nm²", "series": ["Al clusters on α-cristobalite SiO₂(101) with 2.4 OSiMe₃ and 2.4 OH per nm², by the number of atoms", "Clusters of 3 atoms on α-cristobalite SiO₂(101) with 2.4 OSiMe₃ and 2.4 OH per nm², by the metal", "Clusters of 3 Al atoms, by the substrate"], "slab": "The slab was cut from the bulk crystal, with two sheets of tetrahedra. Its lowest layers are held at the bulk's places, and their cut bonds are capped with H. Its top was annealed with the learned potential PET-MAD-S 1.6, and r²SCAN+rVV10 then chose among several forms. SiMe₃ took the place of H in half of the silanols. Its cell has 160 atoms. The groups are crowded, and this is one of several ways to place them.", "method": "Plane-wave PAW DFT, with a dipole correction, a 2×2 k-mesh and 0.03 eV of Gaussian smearing, from which the energies are extrapolated to none. r²SCAN+rVV10 (cutoff 570 eV) chose the structures. PBEsol (510 eV) and rev-vdW-DF2 (510 eV) relaxed those again wherever they give a value, with no wider search. All are on r²SCAN+rVV10's lattice. In the DFT code each final energy had a search for lower electronic states with collinear spins, which doesn't try every magnetic order. There is no spin–orbit, zero-point or thermal term, and no vibrations were calculated. The free atom is in each method's lowest state, which needn't be the real atom's.", "search": "The learned potentials PET-MAD-S v1.6.0 and PET-OMat-S v1.0.0 (with D3) and a third one relaxed 454 random, grown and altered starts, some of them as deep as the lone adatom, and any that split or came within 4.3 Å of its periodic image was dropped. r²SCAN+rVV10 at 450 eV on a 1×1 k-mesh shifted off Γ began to relax 35 of their low structures, and went on with 8, of which 5 had the full settings. A potential also chose some of the relaxations' steps, but every structure here ends on DFT's own forces (at most 0.06 eV/Å, or 0.08 in the other relaxed methods).", "definitions": "A cluster is heaped if an atom sits on top of others, or stands over 1.2 Å above one and clearly further from the slab, so an upright one counts. Any other is called flat, and can be tilted, puckered or even three-dimensional. Either may be a saddle. One under which a bond of the slab has parted counts apart, as reacted. Reactions, alloying and defects weren't searched for. But for their difference, the energies are of the lower of flat and heaped, and a positive binding is a gain.", "known_errors": "This method missed our own marks against measurements. In r²SCAN+rVV10, dimers' binding on metals had a median error of 47% (0.09 eV; always guessing the measured median gives 34%), too strong in 6 of 14, with the right sign in 10 of 11 changes over 0.1 eV. Lone atoms' binding, nearly all on metals, had a median error of 26% (0.53 eV; always guessing the measured median gives 15%), too strong in 21 of 26, with the right sign in 48 of 62 changes over 0.1 eV. Whether the flat cluster of six is the lower gave the observed wetting in 50 of 59 pairs, and wrongly said 'wets' in 9 and 'does not wet' in 0, while guessing that metals alone are wetted gets 50. No nitride, silica or passivated face was among these. A search of twice the effort from another seed, on 25 random pairs of this sort, ended over 0.1 eV lower for 8 of 129 structures and as much higher for 1 (by at most 1.2 eV, or 11% of that one's binding against free atoms). It found 6 forms that the first hadn't, and missed 3. With a denser mesh (and a metal one layer thicker) or a wider sheet, the binding per atom of 12 clusters of four against free atoms moved by at most 0.09 eV (2%). Heaped less flat moved by at most 0.11 eV (10% of its mean size), but for one case whose new search missed the lowest heap, by 2.0 eV.", "doubts": ["Some of these results are doubtful; see the notes after them."], "note": "Its flat form's atoms differ in height by 1.6 Å, so that form isn't a level layer. Its heaped form reaches 2.5 Å deeper than the flat one, into the surface or a hollow of it, and so isn't a mound on top.", "energies_eV": {"heaped less flat, for the whole cluster (positive if flat is lower)": {"r²SCAN+rVV10": -0.36, "PBEsol": -0.18, "rev-vdW-DF2": -0.28}, "binding per atom, against lone adatoms": {"r²SCAN+rVV10": 0.8, "PBEsol": 0.85, "rev-vdW-DF2": 0.68}, "binding of the last atom, against a lone adatom": {"r²SCAN+rVV10": 1.75, "PBEsol": 1.77, "rev-vdW-DF2": 1.48}, "energy per atom over the bulk metal": {"r²SCAN+rVV10": 2.12, "PBEsol": 2.2, "rev-vdW-DF2": 1.88}, "binding per atom, against free atoms": {"r²SCAN+rVV10": 1.62, "PBEsol": 1.61, "rev-vdW-DF2": 1.47}}, "agreement_on_the_sign": {"heaped less flat, for the whole cluster (positive if flat is lower)": "all 3 methods agree", "binding per atom, against lone adatoms": "all 3 methods agree"}, "reacted_over_the_lowest_intact_in_r²SCAN+rVV10_eV": -2.28, "structures_in_r²SCAN+rVV10": {"surface_cell_ang": [[12.86, 0.0], [-2.05, 12.69]], "flat": {"shape": "planar", "raised_atoms": 0, "distances_between_neighbours_ang": [2.49, 2.52, 2.54], "each_atom's_nearest_in_the_slab_ang": ["H 3.35", "H 3.11, H 3.20, H 3.24", "H 3.54"], "heights_over_the_clean_slab's_highest_atom_but_H_ang": [2.22, 1.01, 2.59], "largest_move_of_a_slab_atom_but_H_ang": 0.07, "bader_charge_e": 0.08, "atoms'_Hirshfeld_moments_muB": [0.3, 0.3, 0.3], "moment_of_the_cell_muB": 1.0, "highest_filled_and_lowest_empty_level_on_the_mesh_from_the_vacuum_eV": [-4.38, -3.39], "binding_within_the_cluster_lifted_off_and_frozen_eV": 4.2, "binding_of_that_frozen_cluster_to_the_slab_eV": 0.3, "distance_to_its_periodic_image_ang": 10.8, "atoms_from_its_middle_ang": ["Al 1.39 0.32 0.28", "Al -0.79 0.82 -0.93", "Al -0.60 -1.13 0.65"], "nearest_slab_atoms_ang": ["H 1.33 2.68 -2.22", "H -3.32 -0.68 -2.20", "H -0.63 -1.62 -3.06", "H 3.30 1.31 -2.29", "H -2.68 -2.31 -1.97", "H -1.30 -4.16 -1.10"]}, "heaped": {"shape": "planar", "raised_atoms": 2, "distances_between_neighbours_ang": [2.45, 2.51, 2.58], "each_atom's_nearest_in_the_slab_ang": ["H 3.16, H 3.27, H 3.41, H 3.49", "H 3.26", "O 2.00"], "heights_over_the_clean_slab's_highest_atom_but_H_ang": [-0.07, 0.91, -1.52], "largest_move_of_a_slab_atom_but_H_ang": 1.09, "bader_charge_e": 0.23, "atoms'_Hirshfeld_moments_muB": [0.4, 0.1, 0.3], "moment_of_the_cell_muB": 1.0, "highest_filled_and_lowest_empty_level_on_the_mesh_from_the_vacuum_eV": [-3.9, -2.9], "binding_within_the_cluster_lifted_off_and_frozen_eV": 4.18, "binding_of_that_frozen_cluster_to_the_slab_eV": 0.67, "distance_to_its_periodic_image_ang": 10.9, "atoms_from_its_middle_ang": ["Al -1.36 0.58 0.16", "Al 0.71 -0.43 1.14", "Al 0.65 -0.15 -1.29"], "nearest_slab_atoms_ang": ["O 0.42 0.54 -3.16", "H 0.16 1.48 -3.14", "H -2.22 -2.30 -0.81", "H 2.85 1.87 0.27", "H -1.90 3.69 -0.74", "H -1.46 -2.56 -2.36", "Si 0.42 -0.20 -4.68"]}, "reacted": {"shape": "planar", "distances_between_neighbours_ang": [2.48, 2.61, 2.69], "each_atom's_nearest_in_the_slab_ang": ["O 1.72", "H 1.68, O 1.93, O 2.11", "H 3.28"], "heights_over_the_clean_slab's_highest_atom_but_H_ang": [-1.89, -2.34, -0.16], "slab_bonds_parted": {"H–O": 1}, "largest_move_of_a_slab_atom_but_H_ang": 1.34, "bader_charge_e": 1.93, "atoms'_Hirshfeld_moments_muB": [0.3, 0.1, 0.4], "moment_of_the_cell_muB": 1.0, "highest_filled_and_lowest_empty_level_on_the_mesh_from_the_vacuum_eV": [-3.79, -2.5], "distance_to_its_periodic_image_ang": 10.2, "atoms_from_its_middle_ang": ["Al 0.56 -1.31 -0.43", "Al 0.05 1.29 -0.88", "Al -0.61 0.02 1.31"], "nearest_slab_atoms_ang": ["H 0.46 1.33 -2.50", "O 1.52 -1.91 -1.73", "O 1.39 2.67 -1.04", "O -1.83 1.58 -1.79", "H -2.49 1.36 -1.11", "H 2.83 -0.28 0.71", "Si 1.55 2.64 -2.78", "H -1.38 3.14 0.67", "Si 1.53 -2.28 -3.28", "H 3.26 0.93 -0.50", "Si -2.11 0.94 -3.34", "H -1.50 -3.85 0.33", "H -2.19 -2.95 1.66", "O 0.37 3.61 -3.32", "Si 2.04 3.88 0.02", "O -1.34 -0.46 -3.42"]}}, "lone_adatom": {"binding_against_the_free_atom_eV": {"r²SCAN+rVV10": 0.81, "PBEsol": 0.76, "rev-vdW-DF2": 0.78}, "in_r²SCAN+rVV10": {"each_atom's_nearest_in_the_slab_ang": ["O 2.15"], "heights_over_the_clean_slab's_highest_atom_but_H_ang": [-1.72], "largest_move_of_a_slab_atom_but_H_ang": 0.71, "bader_charge_e": 0.28, "atoms'_Hirshfeld_moments_muB": [0.6], "moment_of_the_cell_muB": 1.0, "highest_filled_and_lowest_empty_level_on_the_mesh_from_the_vacuum_eV": [-2.9, -1.49]}}, "free_atom's_unpaired_electrons": {"r²SCAN+rVV10": 1.0, "PBEsol": 1.0, "rev-vdW-DF2": 1.0, "HSE06+D3(BJ)": 1.0}, "bulk_metal_cohesive_energy_eV": {"r²SCAN+rVV10": 3.74, "PBEsol": 3.81, "rev-vdW-DF2": 3.35}, "clean_slab_in_r²SCAN+rVV10": {"band_edges_from_the_vacuum_on_a_2x2_mesh_through_Gamma_eV": [-6.86, -0.93]}, "other_runs": "Those of the lone adatom, the clean slab and the other references are in this pair's record of two atoms, and each smaller cluster's in its own.", "notes_on_the_results": {"doubts": ["Under the lone adatom, a slab atom over 4.5 Å away moved by 0.6 Å, so its energy may include a change of the surface itself.", "The lone adatom lies 1.7 Å below the slab's highest atom but H, and so in the surface or a hollow of it.", "Under the flat cluster of 2, a slab atom over 4.5 Å away moved by 0.5 Å, so its energy may include a change of the surface itself.", "An atom of the flat cluster of 2 lies 1.1 Å below the slab's highest atom but H, and so in the surface or a hollow of it.", "Under the heaped cluster of 2, a slab atom over 4.5 Å away moved by 0.5 Å, so its energy may include a change of the surface itself.", "An atom of the heaped cluster of 2 lies 1.7 Å below the slab's highest atom but H, and so in the surface or a hollow of it.", "Under the heaped cluster, a slab atom over 4.5 Å away moved by 1.1 Å, so its energy may include a change of the surface itself.", "An atom of the heaped cluster lies 1.5 Å below the slab's highest atom but H, and so in the surface or a hollow of it.", "In r²SCAN+rVV10 the lone adatom has sunk into the surface, while 2 of the 3 atoms of the cluster that the energies use lie over 1.5 Å higher. So its bindings against lone adatoms include the cost of bringing those up, and don't say how atoms bind when they meet on top of the surface.", "With 3 Al a reacted structure lies lower in r²SCAN+rVV10, so the intact ones that the energies use are only metastable."]}, "run_times": ["relaxations with a learned potential, and not DFT, 4 runs (163 atoms): 1 to 18 s each on one shared H100.", "search for a cluster's structures on the learned potential PET-MAD-S v1.6.0 (163 atoms): 1,074 s on 8 vCPUs (Intel Xeon).", "search for a cluster's structures on the learned potential PET-OMat-S v1.0.0 (163 atoms): 1,472 s on 8 vCPUs (Intel Xeon).", "r²SCAN+rVV10 points of a first look at a cluster, in the DFT code, 11 runs (163 atoms): 12 to 23 s each on one H100.", "r²SCAN+rVV10 points of a first look at a cluster (first steps chosen on PET-MAD-S v1.6.0, corrected to them), in the DFT code, 14 runs (163 atoms): 21 to 40 s each on one H100.", "r²SCAN+rVV10 points of a first look at a cluster (first steps chosen on PET-OMat-S v1.0.0, corrected to them), in the DFT code, 10 runs (163 atoms): 20 to 28 s each on one H100.", "r²SCAN+rVV10 points that relax a cluster, in the DFT code, 4 runs (163 atoms): 15 to 19 s each on one H100.", "r²SCAN+rVV10 points that relax a cluster (first steps chosen on PET-MAD-S v1.6.0, corrected to them), in the DFT code, 3 runs (163 atoms): 25 to 94 s each on one H100.", "r²SCAN+rVV10 points that relax a cluster (first steps chosen on PET-OMat-S v1.0.0, corrected to them), in the DFT code (163 atoms): 70 s on one H100.", "r²SCAN+rVV10 points that relax a cluster, with the search for lower states, in the DFT code, 3 runs (163 atoms): 30 to 43 s each on one H100.", "r²SCAN+rVV10 points that relax a cluster, with the search for lower states (first steps chosen on PET-OMat-S v1.0.0, corrected to them), in the DFT code (163 atoms): 58 s on one H100.", "r²SCAN+rVV10 points that relax a cluster, with the search for lower states (first steps chosen on PET-MAD-S v1.6.0, corrected to them), in the DFT code (163 atoms): 36 s on one H100.", "search for a cluster's structures at the lone adatom's depth, on the learned potential PET-MAD-S v1.6.0, 3 runs (163 atoms): 452 to 461 s each on 16 vCPUs (AMD EPYC).", "search for a cluster's structures at the lone adatom's depth, on the learned potential PET-OMat-S v1.0.0, 3 runs (163 atoms): 287 to 484 s each on 16 vCPUs (AMD EPYC, Intel Xeon).", "PBEsol points that relax a cluster, with the search for lower states, in the DFT code, 2 runs (163 atoms): 35 s each on one H100.", "rev-vdW-DF2 points that relax a cluster, with the search for lower states, in the DFT code, 2 runs (163 atoms): 31 to 43 s each on one H100.", "r²SCAN+rVV10 single points of a cluster lifted off its slab, with the search for lower states, in the DFT code, 2 runs (3 atoms): 14 to 17 s each on one H100."]}